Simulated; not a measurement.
{"title": "Ordered monolayers of R–COOH (R = dodecyl) on bare wurtzite ZnO(10-10)", "method": "Plane-wave PAW DFT in VASP 6.6.1, at 0 K with no vibrations. rev-vdW-DF2 relaxed the structures, and r²SCAN+rVV10, optB88-vdW and BEEF-vdW are single points on those. The three vdW-DFs use VASP's recommended PAW datasets at 500 eV, and r²SCAN+rVV10 harder ones at 600 eV. The single points have real-space projectors, a dipole correction and on a metal a finer mesh of k-points than the relaxations. Smearing is Gaussian, of 0.15 eV on a metal and otherwise 0.03, and energies are extrapolated to none. At each density, rigid molecules with extended chains were packed from random starts, the learned potential PET-MAD-S with D3 relaxed and varied the best of those, and DFT relaxed the lowest few. The free molecule is the lowest of up to four conformers, with its chain extended. A second search on the potential began from the lowest arrangements of the heads and their protons that it had found with ethyl tails.", "known_errors": "This kind of calculation missed our marks against measured monolayers, each of which was compared at its measured density, or else at the one with the lowest energy per molecule. For 33 layers the change of work function was off by 0.5 to 0.6 eV (69 to 87%, by the functional), mostly too negative, which is about as poor as guessing one value. Only 8 of those were measured from a clean face, and there rev-vdW-DF2 was off by 0.4 eV (56%). The tilts of 22 were off by 23° (109%), mostly too large. The thicknesses of 13 were off by 18%, and the densities of 18 by 19%, both mostly too small. The energies are unchecked. A second, harder search of 55 random layers found a packing over 0.1 eV lower for 3 of them, by up to 0.3 eV (16%). It moved their changes of work function, which depend strongly on the packing, by about 0.14 eV (12%) on average, and by up to 1.6 eV. Finer k-points moved 16 layers' energies by at most 0.02 eV (0.3% on average). The layer is a perfect crystal with at most three molecules in its cell, on a flat face. So small a cell can space the heads unevenly, which overstates a layer's crowding. A real layer has disordered chains, domains and pinholes, and may rebuild the face, as thiolates do on Cu, Ag and Au by binding adatoms. The search started from the stated form of the head, with acidic protons free to move, so another form may be lower. No barrier to forming the layer, or to its falling apart, was calculated. The energies leave out the entropy that a gas loses on binding, and any solvent, so they don't by themselves say which density forms. ", "face": {"name": "bare wurtzite ZnO(10-10)", "made": "The slab was cut from the bulk crystal, with 4 bilayers, of which the lowest 2 are held. Its back is bare and relaxed. It keeps the lattice constants of r²SCAN+rVV10, and was relaxed again in each layer's own cell."}, "molecule": {"formula": "C₁₃H₂₆O₂", "smiles": "OC(=O)CCCCCCCCCCCC", "R": "dodecyl"}, "equation": "R–COOH → RCOO* + H*", "notation": "* marks what is on the face, and a negative energy is downhill from the clean face and the gas. The H* is on one of the face's anions. A tilt is from the face's normal, and the thickness runs from the clean face's highest atom to each molecule's highest, both other than H, and is averaged over the cell's molecules. The change of work function is that of the vacuum level over the face, against that under the slab. It leaves out band bending.", "layers": [{"molecules_per_nm²": 4.47, "area_per_molecule_Å²": 22.3, "molecules_in_the_cell": 3, "k_points": "2×2", "energy_of_the_equation_per_molecule_eV": {"rev-vdW-DF2": -2.89, "r²SCAN+rVV10": -3.06, "optB88-vdW": -3.42, "BEEF-vdW": -2.56}, "energy_per_area_in_rev-vdW-DF2_eV_per_nm²": -12.9, "change_of_work_function_eV": {"rev-vdW-DF2": -0.58, "r²SCAN+rVV10": -0.5, "optB88-vdW": -0.56, "BEEF-vdW": -0.43}, "tilt_of_each_tail_degrees": [38, 37, 38], "thickness_Å": 14.6, "gauche_bonds_within_the_cell's_tails": 0, "each_molecule's_bonds_to_the_face_Å": ["O–Zn 1.95", "O–Zn 1.96, O–Zn 1.99", "O–Zn 1.97"], "packings_relaxed_with_the_potential": 477, "DFT's_other_packings_above_it_eV_per_molecule": [0.01, 0.08]}, {"molecules_per_nm²": 3.98, "area_per_molecule_Å²": 25.1, "molecules_in_the_cell": 2, "k_points": "2×3", "energy_of_the_equation_per_molecule_eV": {"rev-vdW-DF2": -2.97, "r²SCAN+rVV10": -3.15, "optB88-vdW": -3.49, "BEEF-vdW": -2.67}, "energy_per_area_in_rev-vdW-DF2_eV_per_nm²": -11.8, "change_of_work_function_eV": {"rev-vdW-DF2": -0.65, "r²SCAN+rVV10": -0.58, "optB88-vdW": -0.64, "BEEF-vdW": -0.51}, "tilt_of_each_tail_degrees": [46, 47], "thickness_Å": 13.5, "gauche_bonds_within_the_cell's_tails": 0, "each_molecule's_bonds_to_the_face_Å": ["O–Zn 1.94", "O–Zn 1.96, O–Zn 2.03"], "packings_relaxed_with_the_potential": 480, "DFT's_other_packings_above_it_eV_per_molecule": [0.03, 0.05, 0.05]}, {"molecules_per_nm²": 2.98, "area_per_molecule_Å²": 33.5, "molecules_in_the_cell": 1, "k_points": "3×3", "energy_of_the_equation_per_molecule_eV": {"rev-vdW-DF2": -3.2, "r²SCAN+rVV10": -3.41, "optB88-vdW": -3.72, "BEEF-vdW": -2.94}, "energy_per_area_in_rev-vdW-DF2_eV_per_nm²": -9.5, "change_of_work_function_eV": {"rev-vdW-DF2": -0.79, "r²SCAN+rVV10": -0.74, "optB88-vdW": -0.79, "BEEF-vdW": -0.7}, "tilt_of_each_tail_degrees": [56], "thickness_Å": 10.6, "gauche_bonds_within_the_cell's_tails": 0, "each_molecule's_bonds_to_the_face_Å": ["O–Zn 1.98, O–Zn 2.05"], "packings_relaxed_with_the_potential": 238, "DFT's_other_packings_above_it_eV_per_molecule": [0.01, 0.04]}], "between_the_densities": {"molecules_per_nm²_with_the_lowest_energy_per_molecule": {"rev-vdW-DF2": 2.98, "r²SCAN+rVV10": 2.98, "optB88-vdW": 2.98, "BEEF-vdW": 2.98}, "one_density_is_within_0.05_eV_of_the_lowest_in_every_method": true, "energy_of_each_added_molecule_eV": {"from 2.98 to 3.98 per nm²": {"rev-vdW-DF2": -2.3, "r²SCAN+rVV10": -2.4, "optB88-vdW": -2.8, "BEEF-vdW": -1.9}, "from 3.98 to 4.47 per nm²": {"rev-vdW-DF2": -2.2, "r²SCAN+rVV10": -2.3, "optB88-vdW": -2.8, "BEEF-vdW": -1.7}}, "note": "An added molecule's energy is a small difference between two layers, which magnifies their errors several times."}, "structure_of_one_layer": {"molecules_per_nm²": 4.47, "cell_Å": [[-6.451, 5.196, 0.0], [-6.451, -5.196, 0.0], [0.0, 0.0, 48.0]], "atoms_Å": ["Zn -1.62 0.16 1.34 held", "O -8.07 1.97 1.00 held", "Zn -9.68 2.58 1.82 held", "O -3.23 -0.66 1.96 held", "Zn -3.23 -0.02 3.88 held", "O -9.67 1.94 3.77 held", "Zn -8.06 2.56 4.68 held", "O -1.61 -0.67 4.76 held", "Zn -1.62 -0.03 6.64", "O -8.07 1.95 6.61", "Zn -9.67 2.54 7.63", "O -3.21 -0.68 7.59", "Zn -3.31 -0.08 9.48", "O -9.66 1.95 9.55", "Zn -8.06 2.45 10.60", "O -1.59 -0.70 10.44", "Zn -11.30 0.16 1.34 held", "O -4.84 1.97 1.00 held", "Zn -6.45 2.58 1.82 held", "O -6.46 4.54 1.96 held", "Zn -6.45 5.18 3.88 held", "O -6.45 1.94 3.77 held", "Zn -4.84 2.56 4.68 held", "O -11.29 -0.67 4.76 held", "Zn -11.30 -0.02 6.63", "O -4.85 1.93 6.59", "Zn -6.45 2.51 7.61", "O -6.46 4.51 7.58", "Zn -6.45 5.17 9.41", "O -6.46 1.94 9.52", "Zn -4.80 2.44 10.45", "O -11.29 -0.75 10.32", "Zn -8.07 0.16 1.34 held", "O -8.07 -3.22 1.00 held", "Zn -3.23 2.58 1.82 held", "O -9.68 -0.66 1.96 held", "Zn -9.68 -0.02 3.88 held", "O -3.22 1.94 3.77 held", "Zn -8.06 -2.64 4.68 held", "O -8.06 -0.67 4.76 held", "Zn -8.06 -0.03 6.64", "O -8.03 -3.24 6.59", "Zn -3.23 2.55 7.52", "O -9.68 -0.65 7.58", "Zn -9.68 -0.01 9.44", "O -3.22 1.90 9.37", "Zn -8.12 -2.73 10.45", "O -8.09 -0.75 10.38", "Zn -4.84 0.16 1.34 held", "O -4.84 -3.22 1.00 held", "Zn -6.45 -2.62 1.82 held", "O -6.46 -0.66 1.96 held", "Zn -6.45 -0.02 3.88 held", "O -6.45 -3.26 3.77 held", "Zn -4.84 -2.64 4.68 held", "O -4.84 -0.67 4.76 held", "Zn -4.84 -0.05 6.66", "O -4.84 -3.24 6.62", "Zn -6.44 -2.63 7.63", "O -6.46 -0.65 7.62", "Zn -6.38 -0.06 9.53", "O -6.44 -3.26 9.54", "Zn -4.85 -2.58 10.59", "O -4.83 -0.66 10.45", "O -8.25 0.05 12.74", "C -7.73 1.12 13.16", "O -7.60 2.21 12.48", "C -7.21 1.15 14.59", "C -6.88 -0.24 15.15", "C -6.45 -0.22 16.62", "C -6.09 -1.60 17.16", "C -5.72 -1.62 18.65", "C -5.36 -3.01 19.17", "C -5.01 -3.04 20.66", "C -4.66 -4.43 21.19", "C -4.33 -4.44 22.68", "C -3.98 -5.82 23.23", "C -3.67 -5.82 24.73", "C -3.31 -7.21 25.27", "H -6.34 1.83 14.62", "H -8.00 1.63 15.21", "H -7.76 -0.89 15.04", "H -6.09 -0.70 14.54", "H -7.26 0.22 17.24", "H -5.58 0.46 16.75", "H -5.24 -2.01 16.58", "H -6.94 -2.29 16.99", "H -4.87 -0.93 18.82", "H -6.57 -1.22 19.24", "H -4.50 -3.41 18.59", "H -6.20 -3.71 18.98", "H -5.87 -2.63 21.24", "H -4.17 -2.35 20.85", "H -5.50 -5.12 20.99", "H -3.79 -4.83 20.62", "H -5.19 -4.03 23.25", "H -3.49 -3.75 22.87", "H -4.81 -6.53 23.03", "H -3.10 -6.22 22.68", "H -2.84 -5.12 24.93", "H -4.55 -5.43 25.28", "H -3.09 -7.18 26.35", "H -2.42 -7.61 24.76", "H -4.13 -7.92 25.11", "O -4.30 2.03 12.30", "C -3.24 1.44 12.71", "O -2.08 1.52 12.15", "C -3.39 0.55 13.91", "C -2.13 0.22 14.71", "C -2.49 -0.66 15.91", "C -1.32 -1.03 16.81", "C -1.74 -1.95 17.96", "C -0.60 -2.38 18.88", "C -1.05 -3.31 19.99", "C 0.08 -3.77 20.91", "C -0.39 -4.71 22.02", "C 0.73 -5.17 22.95", "C 0.25 -6.12 24.05", "C 1.36 -6.56 25.00", "H -4.16 1.00 14.56", "H -3.85 -0.38 13.52", "H -1.39 -0.29 14.07", "H -1.66 1.16 15.05", "H -2.97 -1.58 15.54", "H -3.26 -0.15 16.52", "H -0.85 -0.11 17.22", "H -0.53 -1.52 16.21", "H -2.52 -1.44 18.56", "H -2.22 -2.85 17.54", "H -0.12 -1.48 19.32", "H 0.19 -2.87 18.28", "H -1.54 -4.21 19.54", "H -1.84 -2.82 20.59", "H 0.87 -4.26 20.31", "H 0.56 -2.88 21.37", "H -0.87 -5.60 21.56", "H -1.18 -4.22 22.61", "H 1.52 -5.68 22.36", "H 1.21 -4.29 23.41", "H -0.55 -5.62 24.63", "H -0.22 -7.01 23.59", "H 0.99 -7.25 25.78", "H 1.81 -5.69 25.52", "H 2.17 -7.07 24.46", "O -12.09 0.20 12.50", "C -11.46 1.13 13.08", "O -11.02 2.19 12.49", "C -11.21 1.01 14.56", "C -10.84 -0.42 14.98", "C -10.48 -0.49 16.46", "C -10.11 -1.89 16.93", "C -9.73 -1.93 18.41", "C -9.37 -3.31 18.94", "C -9.02 -3.31 20.42", "C -8.68 -4.68 20.98", "C -8.35 -4.66 22.47", "C -8.03 -6.03 23.05", "C -7.68 -6.00 24.54", "C -7.39 -7.38 25.12", "H -10.42 1.73 14.84", "H -12.13 1.33 15.08", "H -11.69 -1.09 14.75", "H -10.00 -0.77 14.36", "H -11.32 -0.12 17.07", "H -9.63 0.19 16.66", "H -9.27 -2.28 16.32", "H -10.96 -2.58 16.75", "H -8.87 -1.24 18.58", "H -10.56 -1.51 19.00", "H -8.53 -3.73 18.35", "H -10.23 -4.00 18.76", "H -9.87 -2.88 20.99", "H -8.17 -2.62 20.59", "H -9.54 -5.37 20.81", "H -7.83 -5.12 20.42", "H -9.20 -4.22 23.03", "H -7.49 -3.98 22.64", "H -8.89 -6.71 22.89", "H -7.18 -6.48 22.49", "H -6.81 -5.34 24.69", "H -8.52 -5.53 25.10", "H -7.11 -7.34 26.18", "H -6.57 -7.87 24.57", "H -8.28 -8.04 25.03", "H -8.16 -0.38 11.35", "H -11.50 -0.36 11.26", "H -1.56 -0.27 11.33"]}, "run_times": ["rev-vdW-DF2 relaxation of a molecule in VASP, with the learned potential PET-MAD-S choosing the steps, 2 runs (41 atoms): 335 to 336 s each on 32 vCPUs (AMD EPYC).", "single points of a molecule in VASP, in rev-vdW-DF2, optB88-vdW, BEEF-vdW (41 atoms): 373 s on 32 vCPUs (AMD EPYC).", "single points of a molecule in VASP, in r²SCAN+rVV10 (41 atoms): 443 s on 32 vCPUs (AMD EPYC).", "search over packings with the learned potential PET-MAD-S and D3, 12 runs (70 to 187 atoms): 571 to 2,375 s each on 32 vCPUs (AMD EPYC, Intel Xeon).", "rev-vdW-DF2 relaxation in VASP, with the learned potential PET-MAD-S choosing the steps, 14 runs (64 to 187 atoms): 409 to 4,378 s each on 32 vCPUs (AMD EPYC, Intel Xeon).", "single points in VASP, in rev-vdW-DF2, optB88-vdW, BEEF-vdW, 4 runs (64 to 187 atoms): 714 to 2,690 s each on 32 vCPUs (AMD EPYC, Intel Xeon).", "single points in VASP, in r²SCAN+rVV10, 6 runs (32 to 187 atoms): 813 to 2,736 s each on 32 vCPUs (AMD EPYC).", "single points in VASP, in rev-vdW-DF2, with spin, 3 runs (73 to 187 atoms): 354 to 1,119 s each on 32 vCPUs (AMD EPYC, Intel Xeon).", "rev-vdW-DF2 relaxation in VASP, with the learned potential PET-MAD-S choosing the steps, 6 runs (32 to 48 atoms): 388 to 796 s each on 16 vCPUs (AMD EPYC).", "single points in VASP, in rev-vdW-DF2, optB88-vdW, BEEF-vdW, 2 runs (32 to 48 atoms): 1,500 to 1,609 s each on 16 vCPUs (AMD EPYC).", "search over packings with the learned potential PET-MAD-S and D3, 6 runs (43 to 73 atoms): 172 to 668 s each on 16 vCPUs (AMD EPYC, Intel Xeon)."]}